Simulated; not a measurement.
{"material": "Fm-3m SrS(100) on R3m InGaZnO₄(11-20)", "family": "junctions of semiconductors and insulators", "design": {"substrate": "InGaZnO4", "film": "SrS", "fit": 1}, "method": "One abrupt interface between two stoichiometric slabs in vacuum, at 0 K, with the film strained to the substrate. Indices are on the axes of each space group's standard setting. Each crystal was relaxed beforehand in r²SCAN+rVV10 in VASP. The learned potential PET-MAD ranked its faces and endings, and with D3 chose the arrangement, and but for magnetic metals and some other magnets set the film's thinning and inner displacements and each slab's far face, which DFT holds as they are. r²SCAN+rVV10 in our DFT code (PAW, 480 eV, dipole correction) relaxed up to 6 Å on each side of the interface, and the same atoms of each slab alone, for up to three pairs of endings. The values are those of the pair with the highest work of separation less the cost of its two cuts, which is the potential's less what the bare slabs gain in DFT. Band edges are those of the unstrained bulk crystals in HSE06, plus any spin–orbit shift from r²SCAN in VASP, lined up by the atoms' potentials in each slab's middle, and followed to the interface along any field there.", "check_against_measurements": {"summary": "The valence offsets were compared with published measurements on 103 pairs, whatever face was measured, and the conduction offsets on 40, many of them derived from measured gaps. They were 0.91 and 0.93 eV off (root mean square). Half of the valence offsets were within 0.38 eV, but 19 missed by over 1 eV, and the worst by 3.9 eV. Sorted afterwards, those with a face that is said to be made neutral by a partly filled plane, or with a warning of a field, did no better than predicting no change, and those with a gap of over 6 eV were about 1.2 eV off. The work and the dipole are unchecked. About a fifth of the library was added after this comparison: most of its magnets, ordered alloys and semimetals, every crystal of over 24 atoms, and those with Pr, Nd or a noble gas.", "properties": {"valence offset": {"bar": "missed, with a mean error in a change of 0.92 eV, against a bar of 0.35 and 1.76 for predicting no change", "least_change_taken_as_resolved": "0.95 eV"}, "conduction offset": {"bar": "missed, with a mean error in a change of 0.70 eV, against a bar of 0.35 and 1.42 for predicting no change", "least_change_taken_as_resolved": "0.95 eV"}}}, "known_limit": "Our DFT code often warns that a k-mesh, which is shifted off Γ, lacks the crystal's symmetry. For 107 bulk crystals with that warning, the HSE06 gaps were within 0.1 eV of VASP's. Its effect on the slabs is untested.", "warnings": ["InGaZnO₄ is a small ordered cell, which stands for a crystal whose mixed atoms are usually disordered. Its gap and band edges may differ from a random one's by a few tenths of an eV.", "Nothing tests how far the two crystals would react in time, or whether this interface could be grown. Other faces, endings or oxygen contents can give very different values."], "substrate": {"formula": "InGaZnO4", "space_group": "R3m", "lattice_lengths_A": [3.31, 3.31, 25.721], "face": "(11-20)", "cells_in_the_ending": 1, "outer_planes_before_relaxing": "InGaZnO₄, InGaZnO₄ at 1.7 Å", "on_the_relaxed_bare_face": "each element's outermost atom lies at a depth of 0.0 Å for O, 0.3 Å for In, 0.3 Å for Ga and 0.4 Å for Zn", "hse06_gap_eV": 2.99, "r2scan_rvv10_gap_without_spin_orbit_coupling_eV": 1.71, "spin_orbit_coupling_included": true, "bare_ionisation_energy_eV": 7.15, "bare_electron_affinity_eV": 4.16}, "film": {"formula": "SrS", "space_group": "Fm-3m", "lattice_lengths_A": [6.025, 6.025, 6.025], "face": "(100)", "cells_in_the_ending": 1, "outer_planes_before_relaxing": "SrS, SrS at 3.0 Å", "on_the_relaxed_bare_face": "each element's outermost atom lies at a depth of 0.0 Å for S and 0.0 Å for Sr", "note": "The lattice lengths are the unstrained crystal's, and the bare levels the strained film's.", "hse06_gap_eV": 3.42, "r2scan_rvv10_gap_without_spin_orbit_coupling_eV": 2.86, "spin_orbit_coupling_included": true, "bare_ionisation_energy_eV": 5.16, "bare_electron_affinity_eV": 1.74}, "fit": "8 cells of SrS(100) on 3 of InGaZnO₄(11-20), with [01-3] along [2-201], in 147.5 Å² and 327 atoms; the film is strained by +3.6% and −2.0% in the plane and +0.0% along its normal", "values": {"valence_offset_eV": 0.84, "conduction_offset_eV": 1.27, "work_of_separation_J_per_m2": 0.74, "shortest_distance_across_A": 2.47, "interface_dipole_eV": -1.15, "alignment": "staggered (type II), with the lower conduction edge in InGaZnO₄ and the higher valence edge in SrS"}, "standard_errors": {}, "definitions": {"valence_offset_eV": "The film's valence edge less the substrate's.", "conduction_offset_eV": "The film's conduction edge less the substrate's.", "work_of_separation_J_per_m2": "The energy to part the interface into two relaxed slabs, with the film still strained.", "shortest_distance_across_A": "The shortest distance between an atom of the substrate and one of the film.", "interface_dipole_eV": "How far joining raises the film's levels against the substrate's, from where a common vacuum level puts them."}, "search": ["the learned potential PET-MAD, with D3's dispersion, relaxed 32 placings, and has a work of separation of 0.75 J/m² for this one", "InGaZnO₄ ends, before relaxing and in one cell of its face, in InGaZnO₄, InGaZnO₄ at 1.7 Å", "SrS ends, before relaxing and in one cell of its face, in SrS, SrS at 3.0 Å"], "other_endings": [], "bonding": "shortest distance across 2.47 Å (S–Ga, the film's atom first); contacts within 1.17 times their covalent radii and 0.7 Å of both atoms' shortest: S–Ga 1.4 per nm² at 2.47–2.54 Å, S–In 2.0 per nm² at 2.52–2.70 Å, Sr–O 6.1 per nm² at 2.55–2.98 Å, Sr–Zn 2.0 per nm² at 2.96–3.17 Å, Sr–In 0.7 per nm² at 3.24 Å", "structure": {"cell_A": [[-3.822, 8.574, 0.0], [-13.377, -8.574, 0.0], [0.0, 0.0, 48.0]], "symbols": "Zn In Ga O O O O Zn In Ga O O O O Zn In Ga O O O O Zn In Ga O O O O Zn In Ga O O O O Zn In Ga O O O O Zn In Ga O O O O Zn In Ga O O O O Zn In Ga O O O O Zn In Ga O O O O Zn In Ga O O O O Zn In Ga O O O O Zn In Ga O O O O Zn In Ga O O O O Zn In Ga O O O O Zn In Ga O O O O Zn In Ga O O O O Zn In Ga O O O O Zn In Ga O O O O Zn In Ga O O O O Zn In Ga O O O O Zn In Ga O O O O Zn In Ga O O O O Zn In Ga O O O O Zn In Ga O O O O Zn In Ga O O O O Zn In Ga O O O O Zn In Ga O O O O Zn In Ga O O O O Zn In Ga O O O O Zn In Ga O O O O Zn In Ga O O O O Zn In Ga O O O O Sr S Sr S Sr S Sr S Sr S Sr S Sr S Sr S Sr S Sr S Sr S Sr S Sr S Sr S Sr S Sr S Sr S Sr S Sr S Sr S Sr S Sr S Sr S Sr S Sr S Sr S Sr S Sr S Sr S Sr S Sr S Sr S Sr S Sr S Sr S Sr S Sr S Sr S Sr S Sr S Sr S Sr S Sr S Sr S Sr S Sr S Sr S Sr S", "substrate_atoms": 231, "positions_from_the_learned_potential_A": [[-5.37, 0.28, 7.3], [-9.53, 3.44, 7.19], [-4.01, -2.56, 7.2], [-5.86, -2.84, 7.08], [-3.81, -0.74, 6.96], [-7.58, 4.18, 6.93], [-5.42, 2.14, 7.04], [-8.55, -0.01, 8.59], [-6.66, 3.05, 8.6], [-4.81, 6.09, 8.68], [-6.7, 6.1, 8.75], [-0.88, -0.51, 8.57], [-10.59, 4.14, 8.92], [-8.55, 2.0, 8.6], [-5.71, -0.02, 10.35], [-9.55, 2.96, 10.36], [-7.65, 6.05, 10.36], [-5.73, -2.4, 10.34], [-3.78, -0.5, 10.3], [-7.68, 4.1, 10.33], [-5.75, 1.94, 10.33], [-8.6, 0.01, 11.99], [-6.69, 3.03, 11.99], [-4.78, 6.06, 11.99], [-6.69, 6.07, 11.99], [-0.96, -0.55, 11.99], [-10.51, 4.11, 11.99], [-8.6, 1.97, 11.99], [-5.73, 0.01, 13.64], [-9.55, 3.03, 13.64], [-7.64, 6.06, 13.64], [-5.73, -2.5, 13.64], [-3.82, -0.55, 13.64], [-7.64, 4.11, 13.64], [-5.73, 1.97, 13.64], [-8.6, 0.01, 15.3], [-6.69, 3.03, 15.3], [-4.78, 6.06, 15.3], [-6.69, 6.07, 15.3], [-0.96, -0.55, 15.3], [-10.51, 4.11, 15.3], [-8.6, 1.97, 15.3], [-5.73, 0.01, 16.95], [-9.55, 3.03, 16.95], [-7.64, 6.06, 16.95], [-5.73, -2.5, 16.95], [-3.82, -0.55, 16.95], [-7.64, 4.11, 16.95], [-5.73, 1.97, 16.95], [-8.6, 0.01, 18.61], [-6.69, 3.03, 18.61], [-4.78, 6.06, 18.61], [-6.69, 6.07, 18.61], [-0.96, -0.55, 18.61], [-10.51, 4.11, 18.61], [-8.6, 1.97, 18.61], [-5.7, 0.1, 20.12], [-9.53, 3.1, 20.28], [-7.66, 6.03, 20.25], [-5.73, -2.61, 20.27], [-3.85, -0.56, 20.25], [-7.6, 4.09, 20.29], [-5.66, 2.04, 20.3], [-8.51, -0.06, 21.91], [-6.59, 3.1, 21.99], [-4.83, 6.09, 21.86], [-6.72, 6.04, 21.91], [-0.98, -0.51, 21.6], [-10.37, 4.08, 22.14], [-8.41, 1.92, 21.84], [-5.28, 0.07, 22.93], [-9.3, 2.71, 23.53], [-3.9, -2.49, 23.59], [-5.72, -2.14, 23.59], [-3.53, -0.53, 23.61], [-7.6, 4.15, 23.67], [-5.58, 1.88, 23.58], [-13.01, -8.29, 7.3], [-3.8, 3.44, 7.19], [-15.48, -2.56, 7.2], [-3.95, 5.73, 7.08], [-15.27, -0.74, 6.96], [-15.22, -4.39, 6.93], [-13.06, -6.43, 7.04], [-2.82, -0.01, 8.59], [-14.31, -5.52, 8.6], [-12.45, -2.49, 8.68], [-14.34, -2.48, 8.75], [-12.35, -0.51, 8.57], [-4.85, 4.14, 8.92], [-2.82, 2.0, 8.6], [-17.18, -0.02, 10.35], [-3.82, 2.96, 10.36], [-15.29, -2.52, 10.36], [-3.82, 6.18, 10.34], [-15.24, -0.5, 10.3], [-1.95, 4.1, 10.33], [-13.4, -6.63, 10.33], [-2.87, 0.01, 11.99], [-14.33, -5.54, 11.99], [-12.42, -2.52, 11.99], [-14.33, -2.5, 11.99], [-12.42, -0.55, 11.99], [-4.78, 4.11, 11.99], [-2.87, 1.97, 11.99], [-13.38, -8.57, 13.64], [-3.82, 3.03, 13.64], [-15.29, -2.52, 13.64], [-3.82, 6.07, 13.64], [-15.29, -0.55, 13.64], [-1.91, 4.11, 13.64], [-13.38, -6.6, 13.64], [-2.87, 0.01, 15.3], [-14.33, -5.54, 15.3], [-12.42, -2.52, 15.3], [-14.33, -2.5, 15.3], [-12.42, -0.55, 15.3], [-4.78, 4.11, 15.3], [-2.87, 1.97, 15.3], [-13.38, -8.57, 16.95], [-3.82, 3.03, 16.95], [-15.29, -2.52, 16.95], [-3.82, 6.07, 16.95], [-15.29, -0.55, 16.95], [-1.91, 4.11, 16.95], [-13.38, -6.6, 16.95], [-2.87, 0.01, 18.61], [-14.33, -5.54, 18.61], [-12.42, -2.52, 18.61], [-14.33, -2.5, 18.61], [-12.42, -0.55, 18.61], [-4.78, 4.11, 18.61], [-2.87, 1.97, 18.61], [-13.32, -8.43, 20.08], [-3.8, 3.13, 20.26], [-15.29, -2.51, 20.27], [-3.82, 5.96, 20.25], [-15.31, -0.53, 20.26], [-1.88, 4.11, 20.27], [-13.31, -6.51, 20.27], [-2.79, 0.02, 21.82], [-14.33, -5.43, 21.95], [-12.49, -2.49, 21.88], [-14.41, -2.52, 21.95], [-12.5, -0.51, 21.64], [-4.69, 4.12, 22.08], [-2.81, 1.99, 21.87], [-16.91, 0.01, 22.96], [-3.65, 2.85, 23.57], [-15.61, -2.44, 23.64], [-4.06, 6.51, 23.48], [-15.15, -0.55, 23.63], [-1.99, 4.24, 23.7], [-13.45, -6.75, 23.36], [-11.1, 0.28, 7.3], [-11.44, -5.14, 7.19], [-9.75, -2.56, 7.2], [-11.59, -2.84, 7.08], [-9.54, -0.74, 6.96], [-9.49, -4.39, 6.93], [-11.15, 2.14, 7.04], [-14.28, -0.01, 8.59], [-12.4, 3.05, 8.6], [-6.72, -2.49, 8.68], [-8.61, -2.48, 8.75], [-6.62, -0.51, 8.57], [-12.5, -4.44, 8.92], [-10.46, -6.57, 8.6], [-11.45, -0.02, 10.35], [-11.46, -5.61, 10.36], [-9.56, -2.52, 10.36], [-11.46, -2.4, 10.34], [-9.51, -0.5, 10.3], [-9.59, -4.48, 10.33], [-11.49, 1.94, 10.33], [-14.33, 0.01, 11.99], [-12.42, 3.03, 11.99], [-6.69, -2.52, 11.99], [-8.6, -2.5, 11.99], [-6.69, -0.55, 11.99], [-12.42, -4.47, 11.99], [-10.51, -6.6, 11.99], [-11.47, 0.01, 13.64], [-11.47, -5.54, 13.64], [-9.55, -2.52, 13.64], [-11.47, -2.5, 13.64], [-9.55, -0.55, 13.64], [-9.55, -4.47, 13.64], [-11.47, 1.97, 13.64], [-14.33, 0.01, 15.3], [-12.42, 3.03, 15.3], [-6.69, -2.52, 15.3], [-8.6, -2.5, 15.3], [-6.69, -0.55, 15.3], [-12.42, -4.47, 15.3], [-10.51, -6.6, 15.3], [-11.47, 0.01, 16.95], [-11.47, -5.54, 16.95], [-9.55, -2.52, 16.95], [-11.47, -2.5, 16.95], [-9.55, -0.55, 16.95], [-9.55, -4.47, 16.95], [-11.47, 1.97, 16.95], [-14.33, 0.01, 18.61], [-12.42, 3.03, 18.61], [-6.69, -2.52, 18.61], [-8.6, -2.5, 18.61], [-6.69, -0.55, 18.61], [-12.42, -4.47, 18.61], [-10.51, -6.6, 18.61], [-11.41, 0.1, 20.13], [-11.43, -5.45, 20.28], [-9.55, -2.55, 20.26], [-11.46, -2.6, 20.24], [-9.55, -0.57, 20.3], [-9.5, -4.5, 20.34], [-11.42, 2.05, 20.31], [-14.32, 0.02, 21.9], [-12.35, 3.06, 22.11], [-6.61, -2.53, 21.98], [-8.51, -2.57, 21.88], [-6.63, -0.53, 21.75], [-12.42, -4.44, 22.03], [-10.46, -6.57, 22.03], [-11.19, -0.12, 23.02], [-11.58, -5.66, 23.58], [-9.6, -2.51, 23.43], [-11.39, -2.14, 23.3], [-9.32, -0.62, 23.65], [-9.69, -4.39, 23.74], [-11.15, 1.75, 23.36], [-12.34, -2.28, 41.02], [-10.08, -0.14, 41.07], [-10.31, -4.42, 38.09], [-12.35, -2.28, 38.07], [-12.35, -2.28, 35.07], [-10.32, -4.43, 35.07], [-10.32, -4.43, 32.06], [-12.35, -2.28, 32.06], [-12.37, -2.29, 29.09], [-10.29, -4.4, 29.19], [-10.1, -4.31, 26.27], [-12.33, -2.33, 26.23], [-3.27, 6.29, 41.02], [-14.37, -0.14, 41.07], [-14.61, -4.42, 38.09], [-3.27, 6.29, 38.07], [-3.27, 6.29, 35.07], [-14.62, -4.43, 35.07], [-14.62, -4.43, 32.06], [-3.27, 6.29, 32.06], [-3.26, 6.29, 28.98], [-14.63, -4.49, 29.08], [-14.46, -4.45, 26.05], [-2.97, 6.33, 26.12], [-12.58, -6.57, 41.02], [-10.31, -4.42, 41.07], [-14.37, -0.13, 38.09], [-12.59, -6.57, 38.07], [-12.59, -6.57, 35.07], [-14.38, -0.14, 35.07], [-14.38, -0.14, 32.06], [-12.59, -6.57, 32.06], [-12.55, -6.58, 29.03], [-14.4, -0.14, 29.1], [-14.23, -0.14, 25.97], [-12.16, -6.32, 26.0], [-7.81, 2.01, 41.02], [-5.54, 4.15, 41.07], [-5.77, -0.13, 38.09], [-7.81, 2.01, 38.07], [-7.81, 2.01, 35.07], [-5.78, -0.14, 35.07], [-5.78, -0.14, 32.06], [-7.81, 2.01, 32.06], [-7.85, 1.99, 29.03], [-5.77, -0.11, 28.92], [-5.9, -0.26, 25.81], [-8.18, 1.96, 25.9], [-3.74, -2.28, 41.02], [-1.48, -0.14, 41.07], [-5.53, 4.15, 38.09], [-3.75, -2.28, 38.07], [-3.75, -2.28, 35.07], [-5.54, 4.15, 35.07], [-5.54, 4.15, 32.06], [-3.75, -2.28, 32.06], [-3.68, -2.25, 29.03], [-5.6, 4.08, 28.94], [-5.96, 3.82, 25.7], [-3.72, -2.36, 26.09], [-3.51, 2.01, 41.02], [-14.61, -4.42, 41.07], [-1.47, -0.13, 38.09], [-3.51, 2.01, 38.07], [-3.51, 2.01, 35.07], [-1.48, -0.14, 35.07], [-1.48, -0.14, 32.06], [-3.51, 2.01, 32.06], [-3.5, 2.01, 28.98], [-1.47, -0.13, 28.93], [-1.58, -0.4, 25.46], [-3.43, 2.05, 25.96], [-12.1, 2.01, 41.02], [-9.84, 4.15, 41.07], [-10.07, -0.13, 38.09], [-12.11, 2.01, 38.07], [-12.11, 2.01, 35.07], [-10.08, -0.14, 35.07], [-10.08, -0.14, 32.06], [-12.11, 2.01, 32.06], [-12.14, 1.97, 29.13], [-10.06, -0.12, 29.12], [-10.2, -0.18, 26.03], [-12.06, 2.05, 26.31], [-8.04, -2.28, 41.02], [-5.78, -0.14, 41.07], [-9.83, 4.15, 38.09], [-8.05, -2.28, 38.07], [-8.05, -2.28, 35.07], [-9.84, 4.15, 35.07], [-9.84, 4.15, 32.06], [-8.05, -2.28, 32.06], [-8.06, -2.23, 29.11], [-9.8, 4.21, 29.13], [-10.02, 4.25, 26.28], [-8.09, -2.21, 26.16]], "relaxed_positions_A": [[-5.37, 0.28, 7.3], [-9.53, 3.44, 7.19], [-4.01, -2.56, 7.2], [-5.86, -2.84, 7.08], [-3.81, -0.74, 6.96], [-7.58, 4.18, 6.93], [-5.42, 2.14, 7.04], [-8.55, -0.01, 8.59], [-6.66, 3.05, 8.6], [-4.81, 6.09, 8.68], [-6.7, 6.1, 8.75], [-0.88, -0.51, 8.57], [-10.59, 4.14, 8.92], [-8.55, 2.0, 8.6], [-5.71, -0.02, 10.35], [-9.55, 2.96, 10.36], [-7.65, 6.05, 10.36], [-5.73, -2.4, 10.34], [-3.78, -0.5, 10.3], [-7.68, 4.1, 10.33], [-5.75, 1.94, 10.33], [-8.6, 0.01, 11.99], [-6.69, 3.03, 11.99], [-4.78, 6.06, 11.99], [-6.69, 6.07, 11.99], [-0.96, -0.55, 11.99], [-10.51, 4.11, 11.99], [-8.6, 1.97, 11.99], [-5.73, 0.01, 13.64], [-9.55, 3.03, 13.64], [-7.64, 6.06, 13.64], [-5.73, -2.5, 13.64], [-3.82, -0.55, 13.64], [-7.64, 4.11, 13.64], [-5.73, 1.97, 13.64], [-8.6, 0.01, 15.3], [-6.69, 3.03, 15.3], [-4.78, 6.06, 15.3], [-6.69, 6.07, 15.3], [-0.96, -0.55, 15.3], [-10.51, 4.11, 15.3], [-8.6, 1.97, 15.3], [-5.73, 0.01, 16.95], [-9.55, 3.03, 16.95], [-7.64, 6.06, 16.95], [-5.73, -2.5, 16.95], [-3.82, -0.55, 16.95], [-7.64, 4.11, 16.95], [-5.73, 1.97, 16.95], [-8.6, 0.01, 18.61], [-6.69, 3.03, 18.61], [-4.78, 6.06, 18.61], [-6.69, 6.07, 18.61], [-0.96, -0.55, 18.61], [-10.51, 4.11, 18.61], [-8.6, 1.97, 18.61], [-5.7, 0.11, 20.12], [-9.53, 3.09, 20.29], [-7.66, 6.03, 20.26], [-5.73, -2.61, 20.26], [-3.85, -0.56, 20.25], [-7.6, 4.09, 20.28], [-5.67, 2.05, 20.29], [-8.5, -0.05, 21.92], [-6.6, 3.1, 22.0], [-4.83, 6.09, 21.85], [-6.72, 6.03, 21.91], [-0.98, -0.52, 21.57], [-10.37, 4.08, 22.14], [-8.41, 1.92, 21.83], [-5.29, 0.04, 22.93], [-9.3, 2.69, 23.54], [-3.9, -2.48, 23.62], [-5.72, -2.11, 23.56], [-3.51, -0.53, 23.6], [-7.62, 4.15, 23.67], [-5.59, 1.86, 23.55], [-13.01, -8.29, 7.3], [-3.8, 3.44, 7.19], [-15.48, -2.56, 7.2], [-3.95, 5.73, 7.08], [-15.27, -0.74, 6.96], [-15.22, -4.39, 6.93], [-13.06, -6.43, 7.04], [-2.82, -0.01, 8.59], [-14.31, -5.52, 8.6], [-12.45, -2.49, 8.68], [-14.34, -2.48, 8.75], [-12.35, -0.51, 8.57], [-4.85, 4.14, 8.92], [-2.82, 2.0, 8.6], [-17.18, -0.02, 10.35], [-3.82, 2.96, 10.36], [-15.29, -2.52, 10.36], [-3.82, 6.18, 10.34], [-15.24, -0.5, 10.3], [-1.95, 4.1, 10.33], [-13.4, -6.63, 10.33], [-2.87, 0.01, 11.99], [-14.33, -5.54, 11.99], [-12.42, -2.52, 11.99], [-14.33, -2.5, 11.99], [-12.42, -0.55, 11.99], [-4.78, 4.11, 11.99], [-2.87, 1.97, 11.99], [-13.38, -8.57, 13.64], [-3.82, 3.03, 13.64], [-15.29, -2.52, 13.64], [-3.82, 6.07, 13.64], [-15.29, -0.55, 13.64], [-1.91, 4.11, 13.64], [-13.38, -6.6, 13.64], [-2.87, 0.01, 15.3], [-14.33, -5.54, 15.3], [-12.42, -2.52, 15.3], [-14.33, -2.5, 15.3], [-12.42, -0.55, 15.3], [-4.78, 4.11, 15.3], [-2.87, 1.97, 15.3], [-13.38, -8.57, 16.95], [-3.82, 3.03, 16.95], [-15.29, -2.52, 16.95], [-3.82, 6.07, 16.95], [-15.29, -0.55, 16.95], [-1.91, 4.11, 16.95], [-13.38, -6.6, 16.95], [-2.87, 0.01, 18.61], [-14.33, -5.54, 18.61], [-12.42, -2.52, 18.61], [-14.33, -2.5, 18.61], [-12.42, -0.55, 18.61], [-4.78, 4.11, 18.61], [-2.87, 1.97, 18.61], [-13.31, -8.42, 20.09], [-3.8, 3.12, 20.26], [-15.29, -2.51, 20.28], [-3.82, 5.95, 20.24], [-15.31, -0.54, 20.26], [-1.89, 4.11, 20.26], [-13.32, -6.5, 20.26], [-2.79, 0.03, 21.82], [-14.33, -5.41, 21.96], [-12.48, -2.5, 21.88], [-14.4, -2.53, 21.95], [-12.51, -0.52, 21.64], [-4.69, 4.12, 22.08], [-2.81, 1.99, 21.87], [-16.93, -0.01, 22.97], [-3.67, 2.84, 23.57], [-15.62, -2.44, 23.68], [-4.07, 6.53, 23.46], [-15.15, -0.57, 23.64], [-2.0, 4.24, 23.69], [-13.44, -6.76, 23.32], [-11.1, 0.28, 7.3], [-11.44, -5.14, 7.19], [-9.75, -2.56, 7.2], [-11.59, -2.84, 7.08], [-9.54, -0.74, 6.96], [-9.49, -4.39, 6.93], [-11.15, 2.14, 7.04], [-14.28, -0.01, 8.59], [-12.4, 3.05, 8.6], [-6.72, -2.49, 8.68], [-8.61, -2.48, 8.75], [-6.62, -0.51, 8.57], [-12.5, -4.44, 8.92], [-10.46, -6.57, 8.6], [-11.45, -0.02, 10.35], [-11.46, -5.61, 10.36], [-9.56, -2.52, 10.36], [-11.46, -2.4, 10.34], [-9.51, -0.5, 10.3], [-9.59, -4.48, 10.33], [-11.49, 1.94, 10.33], [-14.33, 0.01, 11.99], [-12.42, 3.03, 11.99], [-6.69, -2.52, 11.99], [-8.6, -2.5, 11.99], [-6.69, -0.55, 11.99], [-12.42, -4.47, 11.99], [-10.51, -6.6, 11.99], [-11.47, 0.01, 13.64], [-11.47, -5.54, 13.64], [-9.55, -2.52, 13.64], [-11.47, -2.5, 13.64], [-9.55, -0.55, 13.64], [-9.55, -4.47, 13.64], [-11.47, 1.97, 13.64], [-14.33, 0.01, 15.3], [-12.42, 3.03, 15.3], [-6.69, -2.52, 15.3], [-8.6, -2.5, 15.3], [-6.69, -0.55, 15.3], [-12.42, -4.47, 15.3], [-10.51, -6.6, 15.3], [-11.47, 0.01, 16.95], [-11.47, -5.54, 16.95], [-9.55, -2.52, 16.95], [-11.47, -2.5, 16.95], [-9.55, -0.55, 16.95], [-9.55, -4.47, 16.95], [-11.47, 1.97, 16.95], [-14.33, 0.01, 18.61], [-12.42, 3.03, 18.61], [-6.69, -2.52, 18.61], [-8.6, -2.5, 18.61], [-6.69, -0.55, 18.61], [-12.42, -4.47, 18.61], [-10.51, -6.6, 18.61], [-11.41, 0.11, 20.15], [-11.43, -5.46, 20.29], [-9.55, -2.55, 20.27], [-11.46, -2.6, 20.24], [-9.55, -0.58, 20.29], [-9.5, -4.5, 20.33], [-11.42, 2.05, 20.29], [-14.32, 0.01, 21.91], [-12.35, 3.06, 22.11], [-6.61, -2.53, 21.98], [-8.51, -2.57, 21.89], [-6.63, -0.53, 21.72], [-12.41, -4.45, 22.03], [-10.47, -6.58, 22.01], [-11.2, -0.14, 23.03], [-11.58, -5.68, 23.58], [-9.56, -2.51, 23.47], [-11.36, -2.14, 23.29], [-9.31, -0.6, 23.65], [-9.69, -4.4, 23.72], [-11.15, 1.74, 23.32], [-12.36, -2.28, 41.01], [-10.09, -0.14, 41.06], [-10.32, -4.42, 38.08], [-12.36, -2.28, 38.06], [-12.36, -2.28, 35.07], [-10.33, -4.43, 35.07], [-10.33, -4.43, 32.05], [-12.36, -2.28, 32.05], [-12.38, -2.28, 29.1], [-10.3, -4.4, 29.17], [-10.13, -4.32, 26.27], [-12.35, -2.33, 26.22], [-3.28, 6.29, 41.01], [-14.39, -0.14, 41.06], [-14.62, -4.42, 38.08], [-3.28, 6.29, 38.06], [-3.28, 6.29, 35.07], [-14.63, -4.43, 35.07], [-14.63, -4.43, 32.05], [-3.28, 6.29, 32.05], [-3.27, 6.28, 28.99], [-14.64, -4.49, 29.07], [-14.47, -4.46, 26.06], [-2.98, 6.32, 26.11], [-12.6, -6.57, 41.01], [-10.33, -4.42, 41.06], [-14.38, -0.13, 38.08], [-12.6, -6.57, 38.06], [-12.6, -6.57, 35.07], [-14.39, -0.14, 35.07], [-14.39, -0.14, 32.05], [-12.6, -6.57, 32.05], [-12.56, -6.58, 29.05], [-14.41, -0.14, 29.08], [-14.24, -0.14, 25.98], [-12.18, -6.33, 25.98], [-7.82, 2.01, 41.01], [-5.55, 4.15, 41.06], [-5.78, -0.13, 38.08], [-7.82, 2.01, 38.06], [-7.82, 2.0, 35.07], [-5.79, -0.14, 35.07], [-5.79, -0.14, 32.05], [-7.82, 2.0, 32.05], [-7.87, 1.99, 29.05], [-5.79, -0.12, 28.88], [-5.93, -0.25, 25.81], [-8.2, 1.96, 25.89], [-3.76, -2.28, 41.01], [-1.49, -0.14, 41.06], [-5.55, 4.15, 38.08], [-3.76, -2.28, 38.06], [-3.76, -2.28, 35.07], [-5.55, 4.15, 35.07], [-5.55, 4.15, 32.05], [-3.76, -2.28, 32.05], [-3.7, -2.25, 29.05], [-5.62, 4.08, 28.91], [-5.96, 3.83, 25.74], [-3.73, -2.36, 26.07], [-3.52, 2.01, 41.01], [-14.63, -4.42, 41.06], [-1.48, -0.13, 38.08], [-3.52, 2.01, 38.06], [-3.52, 2.0, 35.07], [-1.49, -0.14, 35.07], [-1.49, -0.14, 32.05], [-3.52, 2.0, 32.05], [-3.51, 2.01, 29.0], [-1.48, -0.14, 28.88], [-1.6, -0.37, 25.52], [-3.45, 2.07, 25.96], [-12.12, 2.01, 41.01], [-9.85, 4.15, 41.06], [-10.08, -0.13, 38.08], [-12.12, 2.01, 38.06], [-12.12, 2.0, 35.07], [-10.09, -0.14, 35.07], [-10.09, -0.14, 32.05], [-12.12, 2.0, 32.05], [-12.15, 1.97, 29.13], [-10.07, -0.12, 29.09], [-10.22, -0.18, 26.05], [-12.07, 2.06, 26.3], [-8.06, -2.28, 41.01], [-5.79, -0.14, 41.06], [-9.85, 4.15, 38.08], [-8.06, -2.28, 38.06], [-8.06, -2.28, 35.07], [-9.85, 4.15, 35.07], [-9.85, 4.15, 32.05], [-8.06, -2.28, 32.05], [-8.08, -2.24, 29.11], [-9.82, 4.22, 29.11], [-10.02, 4.26, 26.28], [-8.13, -2.24, 26.1]], "largest_force_eV_per_A": 0.04}, "run_times": ["structure search with the learned potential PET-MAD and D3 (327 atoms): 1,300 s on 16 vCPUs (AMD EPYC).", "r²SCAN+rVV10 potentials and edges of a bulk crystal in our DFT code, 2 runs (2 to 7 atoms): 4 to 7 s each on 16 vCPUs (AMD EPYC).", "HSE06 band edges of a bulk crystal in our DFT code, 2 runs (2 to 7 atoms): 4 to 10 s each on 16 vCPUs (AMD EPYC).", "r²SCAN+rVV10 relaxation of a slab in our DFT code, 3 runs (96 to 327 atoms): 47 to 1,566 s each on 16 vCPUs (AMD EPYC).", "r²SCAN+rVV10 single point of a slab in our DFT code, 3 runs (96 to 327 atoms): 35 to 492 s each on 16 vCPUs (AMD EPYC)."]}